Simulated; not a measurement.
{"formula": "SrPt8P2", "space_group": "C2/m", "property": "plasma frequency and Fermi velocity", "method": {"name": "r²SCAN", "program": "The DFT code and BoltzTraP2 26.3.1", "known_error": "In our tests on 28 metals, its plasma frequencies missed the measured ones by 13% in the median and were mostly too high, most of all in the magnets Fe and FeSn, at 1.7 and 2.6 times the measured."}, "notes": ["BoltzTraP2 interpolated the bands from 861 irreducible k-points. The sums over the Fermi surface are at 300 K, without spin–orbit coupling. The plasma frequency is Drude's, unscreened. All electrons are taken to have one mean free path λ, which isn't calculated. Correlations that make electrons heavier are left out."], "values": {"plasma_frequency_eV": 3.78, "rms_fermi_velocity_1e5_m_per_s": 4.68, "resistivity_times_mean_free_path_1e-16_ohm_m2": 17.4, "lowest_plasma_frequency_eV": 2.94, "highest_plasma_frequency_eV": 4.24, "resistivity_times_mean_free_path_along_best_axis_1e-16_ohm_m2": 13.9, "resistivity_times_mean_free_path_along_worst_axis_1e-16_ohm_m2": 26.9}, "structure": {"cell": {"a": 11.962, "b": 4.071, "c": 9.328, "beta": 127.29}, "sites": [["Sr", "2a", 0, 0, 0], ["Pt", "4i", 0.0279, 0, 0.3735], ["Pt", "4i", 0.2636, 0, 0.9098], ["Pt", "4i", 0.3226, 0, 0.6526], ["Pt", "4i", 0.3332, 0, 0.3478], ["P", "4i", 0.44, 0, 0.2091]], "relaxed_in": "r²SCAN", "starting_structure": "a guess, made by putting other elements into another crystal's structure, and relaxing or resizing it with learned potentials"}, "ground_state": {"method": "r²SCAN", "program": "dft", "energy_above_hull_meV_per_atom": 0, "magnetic_order": "none"}, "notes_on_the_results": {"notes": ["The plasma frequency is 4.24 eV along b, 4.04 at 9° from a and 2.94 at 9° from the normal to the ab plane, with a root mean square of 3.78. On their own k-mesh, these sums have 0.41 states per eV and atom at the Fermi level.", "The resistivity times λ is 13.9 × 10⁻¹⁶ Ω m² along b, 15.7 at 8° from a and 26.9 at 8° from the normal to the ab plane, with a harmonic mean of 17.4."]}, "run_times": {"this_property": ["r²SCAN single point with band energies, 5 runs (11 atoms, 240 k-points): from 11 s (bands at 128 k-points) to 30 s (bands at 861 k-points) on 16 vCPUs (AMD EPYC), summing to 1.8 min.", "BoltzTraP2, band interpolation and Boltzmann transport, 3 runs (11 atoms): from 3 s (6 bands, 128 irreducible k-points) to 6 s (7 bands, 861 irreducible k-points) on 4 vCPUs (AMD EPYC), summing to 12 s.", "Together these used 29 vCPU-minutes."]}}